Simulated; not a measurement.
{"material": "amorphous Si₅₈La₃₄Ti₈ oxide", "family": "silicate, aluminate and oxynitride glasses", "design": {"Al": 0, "Mg": 0, "Sr": 0, "La": 34, "Y": 0, "Sc": 0, "Ta": 0, "Ti": 8, "nitrogen": 0}, "nominal_atomic_percent": {"Si": 20.5, "La": 12.01, "Ti": 2.83, "O": 64.66}, "method": "One small cell of this glass, which a learned potential quenched from the melt. r²SCAN in the DFT code relaxed the atoms without spin, in a cell whose volume the potential had set, and HSE06 was run on the result. A gap lies between a cell's highest filled and lowest empty levels at Γ, so tail and defect states count. The formation energy is from the elements' crystals and O₂ and N₂ molecules, with no correction. The quench is many orders of magnitude faster than any real melt's, and the glass has no hydrogen or pores, so a deposited film may be denser or lighter. This composition may crystallise or unmix when it is really melted.", "check_against_measurements": "None of these values has been checked against measurements.", "atoms_in_the_cell": {"La": 10, "O": 53, "Si": 16, "Ti": 3}, "shows_crystalline_order": false, "formation_energy_ev_per_atom": -3.252, "r2scan_gap_ev": 3.599, "hse06_gap_ev": 4.958, "relaxation": {"converged": true, "steps": 11, "energy_change_ev": -0.172, "largest_force_left_ev_per_angstrom": 0.027}, "structure_from_the_learned_potential": {"cubic_cell_side_angstrom": 10.659, "positions_angstrom": {"La": [[2.5, 0.929, 2.228], [5.93, 7.97, 10.534], [9.795, 9.762, 3.16], [10.563, 1.378, 10.125], [2.624, 5.127, 0.152], [3.059, 4.455, 4.137], [8.747, 5.381, 0.806], [7.673, 2.459, 4.275], [3.201, 7.171, 7.742], [10.026, 5.723, 4.656]], "O": [[4.666, 7.557, 6.116], [6.699, 6.703, 1.729], [4.71, 8.991, 8.72], [7.201, 6.677, 5.676], [9.714, 7.034, 2.626], [9.464, 2.176, 5.663], [2.601, 7.744, 10.33], [9.16, 5.386, 6.754], [5.244, 6.1, 4.006], [5.34, 0.584, 7.325], [3.919, 0.732, 9.531], [1.173, 10.571, 4.212], [1.143, 1.353, 6.52], [7.865, 0.203, 3.458], [5.359, 3.666, 8.085], [9.986, 8.297, 5.098], [4.354, 10.323, 2.658], [8.713, 0.363, 0.283], [0.631, 5.899, 0.979], [5.721, 0.813, 4.736], [1.794, 5.334, 8.683], [0.782, 4.042, 5.882], [6.651, 4.235, 2.573], [7.082, 4.071, 5.788], [6.691, 4.408, 10.44], [4.711, 5.926, 9.426], [6.657, 9.715, 1.396], [3.543, 4.93, 6.485], [1.509, 3.408, 2.631], [9.59, 8.356, 7.775], [1.226, 9.362, 6.656], [1.588, 10.331, 0.286], [1.136, 8.386, 1.833], [6.51, 1.702, 1.134], [3.299, 0.064, 5.751], [6.964, 5.625, 8.11], [6.433, 10.646, 9.673], [1.474, 6.251, 3.506], [4.278, 2.685, 2.614], [4.424, 5.207, 1.79], [10.14, 3.41, 0.646], [9.52, 3.85, 3.091], [8.152, 7.649, 10.054], [10.526, 3.152, 8.044], [2.017, 2.291, 10.611], [0.026, 8.47, 10.079], [4.197, 2.544, 5.901], [0.762, 6.772, 6.728], [6.19, 8.563, 4.154], [2.976, 2.844, 8.216], [10.636, 1.389, 2.156], [4.319, 3.193, 10.496], [9.913, 6.033, 9.196]], "Si": [[1.441, 8.729, 0.204], [9.549, 7.642, 9.254], [10.63, 3.032, 2.18], [1.667, 0.018, 5.742], [5.806, 7.282, 5.054], [5.905, 4.842, 9.086], [0.011, 8.232, 6.544], [0.107, 2.637, 6.464], [7.131, 0.334, 0.473], [0.646, 6.874, 2.246], [4.015, 3.574, 7.183], [3.308, 2.207, 9.672], [5.078, 10.546, 8.757], [5.807, 5.66, 2.537], [7.533, 5.357, 6.614], [4.644, 0.951, 5.909]], "Ti": [[6.035, 10.139, 3.275], [5.438, 3.199, 1.376], [0.221, 5.082, 7.851]]}}, "structure_relaxed_by_dft": {"cubic_cell_side_angstrom": 10.659, "positions_angstrom": {"La": [[2.471, 0.839, 2.248], [5.971, 7.975, 10.52], [9.722, 9.776, 3.161], [10.575, 1.393, 10.108], [2.604, 5.125, 0.131], [2.963, 4.468, 4.163], [8.736, 5.35, 0.785], [7.662, 2.468, 4.324], [3.258, 7.179, 7.728], [9.939, 5.787, 4.664]], "O": [[4.728, 7.585, 6.097], [6.645, 6.646, 1.713], [4.671, 8.975, 8.726], [7.265, 6.691, 5.606], [9.715, 7.097, 2.622], [9.477, 2.218, 5.648], [2.599, 7.714, 10.314], [9.134, 5.349, 6.776], [5.253, 6.093, 4.006], [5.305, 0.558, 7.335], [3.95, 0.723, 9.592], [1.129, 10.59, 4.221], [1.155, 1.405, 6.488], [7.865, 0.258, 3.443], [5.41, 3.683, 8.095], [9.96, 8.323, 5.136], [4.385, 10.241, 2.599], [8.688, 0.447, 0.215], [0.648, 5.908, 1.013], [5.701, 0.761, 4.733], [1.816, 5.294, 8.627], [0.797, 4.084, 5.836], [6.583, 4.179, 2.585], [7.04, 4.111, 5.791], [6.785, 4.479, 10.364], [4.707, 5.942, 9.448], [6.736, 9.702, 1.408], [3.586, 4.919, 6.491], [1.482, 3.356, 2.689], [9.605, 8.382, 7.813], [1.196, 9.415, 6.682], [1.612, 10.317, 0.271], [1.21, 8.382, 1.859], [6.437, 1.659, 1.131], [3.274, 0.067, 5.718], [6.869, 5.761, 8.046], [6.42, 10.573, 9.686], [1.422, 6.24, 3.541], [4.212, 2.569, 2.644], [4.354, 5.134, 1.841], [10.182, 3.402, 0.64], [9.501, 3.853, 3.074], [8.199, 7.605, 10.093], [10.557, 3.189, 8.006], [2.046, 2.306, 10.623], [0.034, 8.469, 10.127], [4.225, 2.53, 5.914], [0.773, 6.812, 6.745], [6.24, 8.549, 4.098], [3.046, 2.819, 8.233], [10.61, 1.363, 2.127], [4.359, 3.213, 10.512], [9.965, 6.049, 9.179]], "Si": [[1.467, 8.711, 0.222], [9.584, 7.648, 9.275], [10.611, 3.007, 2.194], [1.642, 0.044, 5.736], [5.845, 7.281, 5.024], [5.923, 4.891, 9.068], [0.007, 8.264, 6.569], [0.123, 2.687, 6.43], [7.127, 0.33, 0.471], [0.643, 6.897, 2.266], [4.071, 3.564, 7.192], [3.356, 2.212, 9.704], [5.062, 10.523, 8.773], [5.756, 5.611, 2.531], [7.517, 5.392, 6.609], [4.63, 0.929, 5.908]], "Ti": [[6.025, 10.131, 3.257], [5.364, 3.128, 1.446], [0.25, 5.11, 7.825]]}}, "run_times": ["a learned potential's quench at 7 K/ps in LAMMPS, 4 melts to a run, 4 runs (399 to 402 atoms): 3,809 to 3,878 s each on 4 vCPUs (AMD EPYC).", "a learned potential's quench of 6 small cells in LAMMPS (82 atoms): 194 s on 4 vCPUs (AMD EPYC).", "r²SCAN relaxation, 6 runs (79 to 82 atoms): 59 to 116 s each on 16 vCPUs (Intel Xeon).", "r²SCAN single point, 6 runs (79 to 82 atoms): 11 to 29 s each on 16 vCPUs (Intel Xeon).", "HSE06 single point, 6 runs (79 to 82 atoms): 15 to 49 s each on 16 vCPUs (Intel Xeon)."]}